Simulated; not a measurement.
{"material": "P-43m Cu₃NbSe₄(110) on Pnma YScO₃(001)", "family": "junctions of semiconductors and insulators", "design": {"substrate": "YScO3", "film": "Cu3NbSe4", "fit": 1}, "method": "One abrupt interface between two stoichiometric slabs in vacuum, at 0 K, with the film strained to the substrate. Indices are on the axes of each space group's standard setting. Each crystal was relaxed beforehand in r²SCAN+rVV10 in VASP. The learned potential PET-MAD ranked its faces and endings, and with D3 chose the arrangement, and but for magnetic metals and some other magnets set the film's thinning and inner displacements and each slab's far face, which DFT holds as they are. r²SCAN+rVV10 in our DFT code (PAW, 480 eV, dipole correction) relaxed up to 6 Å on each side of the interface, and the same atoms of each slab alone, for up to three pairs of endings. The values are those of the pair with the highest work of separation less the cost of its two cuts, which is the potential's less what the bare slabs gain in DFT. That pair's bare film is then compared, by its shape, with a table, made once beforehand, of the substrates that this library's calculations relaxed for the same cut of its face. Here the most like of them lies clearly above the lowest in a cell that tiles this one, of those with no more paired anions. So the film is also started from that lowest slab, strained to fit, and relaxed and run in the same way as the search's. It ends 0.13 J/m² lower, so the work of separation, the film's bare levels and the dipole are that film's. The field that carries the film's band edges to the interface in the joined cell is still fitted with the search's own film. Band edges are those of the unstrained bulk crystals in HSE06, plus any spin–orbit shift, lined up by the atoms' potentials in each slab's middle, and followed to the interface along any field there. The spin–orbit shifts of YScO₃ and Cu₃NbSe₄ are from r²SCAN in VASP.", "check_against_measurements": {"summary": "The valence offsets were compared with published measurements on 103 pairs, whatever face was measured, and the conduction offsets on 40, many of them derived from measured gaps. They were 0.91 and 0.93 eV off (root mean square). Half of the valence offsets were within 0.38 eV, but 19 missed by over 1 eV, and the worst by 3.9 eV. Sorted afterwards, those with a face that is said to be made neutral by a partly filled plane, or with a warning of a field, did no better than predicting no change, and those with a gap of over 6 eV were about 1.2 eV off. The work and the dipole are unchecked. About a fifth of the library was added after this comparison: most of its magnets, ordered alloys and semimetals, every crystal of over 24 atoms, and those with Pr, Nd or a noble gas.", "properties": {"valence offset": {"bar": "missed, with a mean error in a change of 0.92 eV, against a bar of 0.35 and 1.76 for predicting no change", "least_change_taken_as_resolved": "0.95 eV"}, "conduction offset": {"bar": "missed, with a mean error in a change of 0.70 eV, against a bar of 0.35 and 1.42 for predicting no change", "least_change_taken_as_resolved": "0.95 eV"}}}, "warnings": ["Nothing tests how far the two crystals would react in time, or whether this interface could be grown. Other faces, endings or oxygen contents can give very different values."], "caution": "Some of these results are doubtful; see the notes after them.", "substrate": {"formula": "YScO3", "space_group": "Pnma", "lattice_lengths_A": [5.715, 7.888, 5.417], "face": "(001)", "cells_in_the_ending": 1, "outer_planes_before_relaxing": "O₂, O at 0.3 Å, Y₂Sc₂ at 1.0 Å, O at 1.7 Å", "on_the_relaxed_bare_face": "each element's outermost atom lies at a depth of 0.0 Å for O, 0.7 Å for Y and 0.8 Å for Sc", "hse06_gap_eV": 6.29, "r2scan_rvv10_gap_without_spin_orbit_coupling_eV": 5.03, "spin_orbit_coupling_included": true, "bare_ionisation_energy_eV": 6.72, "bare_electron_affinity_eV": 0.43}, "film": {"formula": "Cu3NbSe4", "space_group": "P-43m", "lattice_lengths_A": [5.622, 5.622, 5.622], "face": "(110)", "cells_in_the_ending": 1, "outer_planes_before_relaxing": "CuSe, CuNbSe₂ at 2.0 Å (the cut goes through a plane of Cu₂Se₂, and leaves it partly filled, with CuSe)", "on_the_relaxed_bare_face": "each element's outermost atom lies at a depth of 0.0 Å for Se, 1.8 Å for Nb and 2.0 Å for Cu", "note": "The lattice lengths are the unstrained crystal's, and the bare levels the strained film's.", "hse06_gap_eV": 2.15, "r2scan_rvv10_gap_without_spin_orbit_coupling_eV": 1.51, "spin_orbit_coupling_included": true, "bare_ionisation_energy_eV": 7.1, "bare_electron_affinity_eV": 4.96}, "fit": "1 cell of Cu₃NbSe₄(110) on 1 of YScO₃(001), with [001] along [100], in 45.1 Å² and 118 atoms; the film is strained by +1.7% and −0.8% in the plane and +0.0% along its normal", "values": {"valence_offset_eV": 1.2, "conduction_offset_eV": -2.95, "work_of_separation_J_per_m2": 0.83, "shortest_distance_across_A": 1.89, "interface_dipole_eV": 1.58, "alignment": "straddling (type I), with the lower conduction edge in Cu₃NbSe₄ and the higher valence edge in Cu₃NbSe₄"}, "standard_errors": {}, "definitions": {"valence_offset_eV": "The film's valence edge less the substrate's.", "conduction_offset_eV": "The film's conduction edge less the substrate's.", "work_of_separation_J_per_m2": "The energy to part the interface into two relaxed slabs, with the film still strained.", "shortest_distance_across_A": "The shortest distance between an atom of the substrate and one of the film.", "interface_dipole_eV": "How far joining raises the film's levels against the substrate's, from where a common vacuum level puts them."}, "search": ["the learned potential PET-MAD, with D3's dispersion, relaxed 32 placings, and has a work of separation of 1.08 J/m² for this one, against its own bare slabs", "YScO₃ ends, before relaxing and in one cell of its face, in O₂, O at 0.3 Å, Y₂Sc₂ at 1.0 Å, O at 1.7 Å", "Cu₃NbSe₄ ends, before relaxing and in one cell of its face, in CuSe, CuNbSe₂ at 2.0 Å (the cut goes through a plane of Cu₂Se₂, and leaves it partly filled, with CuSe)"], "other_endings": [], "bonding": "shortest distance across 1.89 Å (Cu–O, the film's atom first); contacts within 1.17 times their covalent radii and 0.7 Å of both atoms' shortest: Cu–O 2.2 per nm² at 1.89 Å, Se–Sc 2.2 per nm² at 2.87 Å, Se–Y 2.2 per nm² at 3.11 Å", "structure": {"cell_A": [[5.715, 0.0, 0.0], [0.0, 7.888, 0.0], [0.0, 0.0, 56.0]], "symbols": "O O O Y Sc Sc Y O O O O O O Y Sc Sc Y O O O O O O Y Sc Sc Y O O O O O O Y Sc Sc Y O O O O O O Y Sc Sc Y O O O O O O Y Sc Sc Y O O O O O O Y Sc Sc Y O O O Se Cu Cu Nb Se Se Se Cu Cu Se Cu Nb Se Se Se Cu Cu Se Cu Nb Se Se Se Cu Cu Se Cu Nb Se Se Se Cu Cu Se Cu Nb Se Se Se Cu Cu Se Cu Nb Se Se Cu Se", "substrate_atoms": 70, "positions_from_the_learned_potential_A": [[2.09, 3.76, 6.53], [2.09, 0.18, 6.53], [0.33, 5.92, 6.8], [3.08, 1.97, 7.27], [0.22, 7.85, 7.32], [0.22, 3.98, 7.31], [2.61, 5.92, 7.3], [5.35, 1.97, 7.57], [4.06, 4.49, 8.39], [4.07, 7.34, 8.39], [1.08, 4.36, 9.08], [1.09, 7.46, 9.08], [2.53, 1.97, 9.34], [5.36, 5.91, 9.85], [2.9, 7.87, 10.02], [2.9, 3.96, 10.02], [0.38, 1.97, 10.13], [3.2, 5.92, 10.72], [4.61, 3.38, 11.06], [4.61, 0.57, 11.06], [1.76, 3.41, 11.69], [1.76, 0.53, 11.69], [0.33, 5.92, 12.02], [3.22, 1.97, 12.62], [0.0, 0.0, 12.72], [0.0, 3.94, 12.72], [2.49, 5.92, 12.82], [5.39, 1.97, 13.42], [3.96, 4.48, 13.74], [3.96, 7.36, 13.74], [1.1, 4.48, 14.4], [1.1, 7.36, 14.4], [2.53, 1.97, 14.72], [5.35, 5.92, 15.32], [2.86, 0.0, 15.43], [2.86, 3.94, 15.43], [0.36, 1.97, 15.53], [3.18, 5.92, 16.13], [4.61, 3.41, 16.45], [4.61, 0.53, 16.45], [1.76, 3.41, 17.11], [1.76, 0.53, 17.11], [0.33, 5.92, 17.43], [3.22, 1.97, 18.03], [0.0, 0.0, 18.14], [0.0, 3.94, 18.14], [2.49, 5.92, 18.24], [5.39, 1.97, 18.84], [3.96, 4.48, 19.16], [3.96, 7.36, 19.16], [1.16, 4.5, 19.78], [1.15, 7.35, 19.77], [2.53, 1.98, 20.17], [5.34, 5.93, 20.71], [2.86, 0.02, 20.86], [2.85, 3.92, 20.86], [0.37, 1.93, 20.96], [3.16, 5.92, 21.5], [4.77, 3.63, 21.63], [4.76, 0.3, 21.62], [1.8, 3.45, 22.7], [1.72, 0.57, 22.57], [0.32, 5.91, 22.92], [3.01, 1.88, 23.97], [5.5, 7.89, 23.46], [5.54, 3.92, 23.4], [2.54, 5.92, 23.54], [5.2, 1.97, 23.85], [3.8, 4.3, 24.47], [3.66, 7.63, 24.3], [0.54, 3.34, 49.47], [4.99, 1.47, 48.98], [1.9, 3.56, 47.46], [4.75, 3.6, 47.52], [3.31, 1.55, 47.37], [3.31, 5.54, 47.52], [0.47, 7.54, 45.49], [4.69, 5.59, 45.52], [4.79, 1.65, 45.45], [0.44, 3.64, 45.51], [1.9, 7.53, 43.5], [4.76, 7.54, 43.5], [3.33, 5.56, 43.5], [3.32, 1.63, 43.51], [0.47, 3.59, 41.52], [4.75, 1.62, 41.52], [4.75, 5.57, 41.51], [0.47, 7.54, 41.51], [1.9, 3.59, 39.53], [4.76, 3.6, 39.53], [3.33, 1.61, 39.53], [3.32, 5.57, 39.53], [0.47, 7.54, 37.55], [4.75, 5.57, 37.54], [4.75, 1.62, 37.54], [0.47, 3.6, 37.54], [1.9, 7.53, 35.55], [4.76, 7.54, 35.55], [3.33, 5.56, 35.55], [3.32, 1.63, 35.55], [0.47, 3.59, 33.57], [4.75, 1.62, 33.57], [4.75, 5.57, 33.56], [0.47, 7.54, 33.56], [1.9, 3.59, 31.58], [4.76, 3.6, 31.58], [3.33, 1.61, 31.57], [3.32, 5.57, 31.58], [0.43, 7.68, 29.63], [4.86, 5.66, 29.72], [4.65, 1.71, 29.48], [0.48, 3.63, 29.59], [1.99, 7.55, 27.83], [4.81, 7.47, 27.58], [3.34, 5.54, 27.88], [3.39, 1.58, 27.38], [4.54, 5.36, 25.87], [0.75, 6.79, 25.87]], "relaxed_positions_A": [[2.09, 3.76, 6.53], [2.09, 0.18, 6.53], [0.33, 5.92, 6.8], [3.08, 1.97, 7.27], [0.22, 7.85, 7.32], [0.22, 3.98, 7.31], [2.61, 5.92, 7.3], [5.35, 1.97, 7.57], [4.06, 4.49, 8.39], [4.07, 7.34, 8.39], [1.08, 4.36, 9.08], [1.09, 7.46, 9.08], [2.53, 1.97, 9.34], [5.36, 5.91, 9.85], [2.9, 7.87, 10.02], [2.9, 3.96, 10.02], [0.38, 1.97, 10.13], [3.2, 5.92, 10.72], [4.61, 3.38, 11.06], [4.61, 0.57, 11.06], [1.76, 3.41, 11.69], [1.76, 0.53, 11.69], [0.33, 5.92, 12.02], [3.22, 1.97, 12.62], [0.0, 0.0, 12.72], [0.0, 3.94, 12.72], [2.49, 5.92, 12.82], [5.39, 1.97, 13.42], [3.96, 4.48, 13.74], [3.96, 7.36, 13.74], [1.1, 4.48, 14.4], [1.1, 7.36, 14.4], [2.53, 1.97, 14.72], [5.35, 5.92, 15.32], [2.86, 0.0, 15.43], [2.86, 3.94, 15.43], [0.36, 1.97, 15.53], [3.18, 5.92, 16.13], [4.61, 3.41, 16.45], [4.61, 0.53, 16.45], [1.76, 3.41, 17.11], [1.76, 0.53, 17.11], [0.33, 5.92, 17.43], [3.22, 1.97, 18.03], [0.0, 0.0, 18.14], [0.0, 3.94, 18.14], [2.49, 5.92, 18.24], [5.39, 1.97, 18.84], [3.96, 4.48, 19.16], [3.96, 7.36, 19.16], [1.14, 4.49, 19.8], [1.14, 7.36, 19.79], [2.54, 1.99, 20.17], [5.34, 5.93, 20.71], [2.86, 0.03, 20.84], [2.85, 3.93, 20.85], [0.37, 1.95, 20.95], [3.16, 5.92, 21.5], [4.75, 3.62, 21.67], [4.74, 0.34, 21.65], [1.8, 3.47, 22.68], [1.72, 0.57, 22.56], [0.33, 5.92, 22.93], [3.05, 1.91, 23.88], [5.51, 7.91, 23.46], [5.56, 3.93, 23.41], [2.54, 5.95, 23.53], [5.26, 1.99, 23.9], [3.81, 4.32, 24.48], [3.67, 7.65, 24.3], [0.57, 3.27, 49.59], [5.02, 1.4, 49.09], [1.93, 3.49, 47.58], [4.78, 3.53, 47.63], [3.34, 1.48, 47.48], [3.35, 5.47, 47.63], [0.5, 7.47, 45.61], [4.72, 5.51, 45.64], [4.82, 1.58, 45.57], [0.47, 3.57, 45.63], [1.93, 7.46, 43.62], [4.79, 7.47, 43.62], [3.36, 5.48, 43.62], [3.35, 1.56, 43.62], [0.5, 3.52, 41.64], [4.78, 1.55, 41.63], [4.78, 5.5, 41.63], [0.5, 7.47, 41.63], [1.93, 3.52, 39.64], [4.79, 3.52, 39.64], [3.36, 1.54, 39.64], [3.35, 5.5, 39.64], [0.5, 7.47, 37.66], [4.78, 5.5, 37.66], [4.78, 1.55, 37.65], [0.5, 3.53, 37.65], [1.93, 7.46, 35.67], [4.79, 7.47, 35.67], [3.36, 5.48, 35.66], [3.35, 1.56, 35.67], [0.5, 3.52, 33.68], [4.78, 1.55, 33.68], [4.78, 5.5, 33.68], [0.5, 7.47, 33.67], [1.93, 3.52, 31.69], [4.79, 3.52, 31.69], [3.36, 1.54, 31.69], [3.35, 5.5, 31.69], [0.47, 7.57, 29.74], [4.86, 5.58, 29.81], [4.71, 1.61, 29.61], [0.5, 3.55, 29.7], [2.01, 7.45, 27.89], [4.84, 7.39, 27.69], [3.35, 5.45, 27.96], [3.42, 1.5, 27.55], [4.52, 5.31, 25.93], [0.73, 6.76, 25.93]], "largest_force_eV_per_A": 0.054}, "notes_on_the_results": {"warnings": ["Cu₃NbSe₄'s bare levels, and so the dipole, are those of its partly filled plane, and may be far from a real surface's. So may the line-up, where the crystals hardly bond.", "Alone, the slab of Cu₃NbSe₄ has rearranged, moving an atom of Cu by 3.9 Å. Its bare levels are that slab's, and the work is measured against it.", "The joined cell is the search's own, and wasn't started again from the lower bare film, so it may not be the lowest. A lower one would have a higher work, and could have another line-up and dipole.", "The comparison with measurements had each search's own bare slabs and joined cell, so it doesn't test a work that is found this way."]}, "run_times": ["structure search with the learned potential PET-MAD and D3 (118 atoms): 261 s on 16 vCPUs (AMD EPYC).", "r²SCAN+rVV10 potentials and edges of a bulk crystal in our DFT code, 2 runs (8 to 20 atoms): 6 to 13 s each on 16 vCPUs (AMD EPYC).", "HSE06 band edges of a bulk crystal in our DFT code (20 atoms): 14 s on 60 vCPUs (AMD EPYC).", "HSE06 band edges of a bulk crystal in our DFT code (8 atoms): 23 s on 16 vCPUs (AMD EPYC).", "r²SCAN+rVV10 relaxation of a slab in our DFT code, 3 runs (48 to 118 atoms): 39 to 782 s each on 16 vCPUs (AMD EPYC, Intel Xeon).", "r²SCAN+rVV10 single point of a slab in our DFT code, 3 runs (48 to 118 atoms): 40 to 569 s each on 16 vCPUs (AMD EPYC, Intel Xeon).", "r²SCAN+rVV10 relaxation of the film that starts from the table's slab in our DFT code (48 atoms): 177 s on 16 vCPUs (Intel Xeon).", "r²SCAN+rVV10 single point of the film that starts from the table's slab in our DFT code (48 atoms): 99 s on 16 vCPUs (Intel Xeon).", "HSE06 band edges of YScO₃, at listed points and over the zone, in our DFT code (20 atoms): 14 s on 16 vCPUs (AMD EPYC).", "HSE06 band edges of Cu₃NbSe₄, at listed points and over the zone, in our DFT code (8 atoms): 19 s on 16 vCPUs (AMD EPYC)."]}